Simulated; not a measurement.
{"material": "Fd-3m Ge(111) on P-3m1 CaMg₂N₂(0001)", "family": "junctions of semiconductors and insulators", "design": {"substrate": "CaMg2N2", "film": "Ge", "fit": 1}, "method": "One abrupt interface between two stoichiometric slabs in vacuum, at 0 K, with the film strained to the substrate. Indices are on the axes of each space group's standard setting. Each crystal was relaxed beforehand in r²SCAN+rVV10 in VASP. The learned potential PET-MAD ranked its faces and endings, and with D3 chose the arrangement, and but for magnetic metals and some other magnets set the film's thinning and inner displacements and each slab's far face, which DFT holds as they are. r²SCAN+rVV10 in our DFT code (PAW, 480 eV, dipole correction) relaxed up to 6 Å on each side of the interface, and the same atoms of each slab alone, for up to three pairs of endings. The values are those of the pair with the highest work of separation less the cost of its two cuts, which is the potential's less what the bare slabs gain in DFT. Band edges are those of the unstrained bulk crystals in HSE06, plus any spin–orbit shift from r²SCAN in VASP, lined up by the atoms' potentials in each slab's middle, and followed to the interface along any field there.", "check_against_measurements": {"summary": "The valence offsets were compared with published measurements on 103 pairs, whatever face was measured, and the conduction offsets on 40, many of them derived from measured gaps. They were 0.91 and 0.93 eV off (root mean square). Half of the valence offsets were within 0.38 eV, but 19 missed by over 1 eV, and the worst by 3.9 eV. Sorted afterwards, those with a face that is said to be made neutral by a partly filled plane, or with a warning of a field, did no better than predicting no change, and those with a gap of over 6 eV were about 1.2 eV off. The work and the dipole are unchecked. About a fifth of the library was added after this comparison: most of its magnets, ordered alloys and semimetals, every crystal of over 24 atoms, and those with Pr, Nd or a noble gas.", "properties": {"valence offset": {"bar": "missed, with a mean error in a change of 0.92 eV, against a bar of 0.35 and 1.76 for predicting no change", "least_change_taken_as_resolved": "0.95 eV"}, "conduction offset": {"bar": "missed, with a mean error in a change of 0.70 eV, against a bar of 0.35 and 1.42 for predicting no change", "least_change_taken_as_resolved": "0.95 eV"}}}, "known_limit": "Our DFT code often warns that a k-mesh, which is shifted off Γ, lacks the crystal's symmetry. For 107 bulk crystals with that warning, the HSE06 gaps were within 0.1 eV of VASP's. Its effect on the slabs is untested.", "warnings": ["Nothing tests how far the two crystals would react in time, or whether this interface could be grown. Other faces, endings or oxygen contents can give very different values."], "caution": "Some of these results are doubtful; see the notes after them.", "substrate": {"formula": "CaMg2N2", "space_group": "P-3m1", "lattice_lengths_A": [3.523, 3.523, 6.041], "face": "(0001)", "cells_in_the_ending": 1, "outer_planes_before_relaxing": "Mg, N at 0.6 Å, Ca at 2.2 Å", "on_the_relaxed_bare_face": "each element's outermost atom lies at a depth of 0.0 Å for Mg, 0.6 Å for N and 2.2 Å for Ca", "hse06_gap_eV": 3.31, "r2scan_rvv10_gap_without_spin_orbit_coupling_eV": 2.78, "spin_orbit_coupling_included": false, "bare_ionisation_energy_eV": 3.78, "bare_electron_affinity_eV": 0.47}, "film": {"formula": "Ge", "space_group": "Fd-3m", "lattice_lengths_A": [5.658, 5.658, 5.658], "face": "(111)", "cells_in_the_ending": 1, "outer_planes_before_relaxing": "Ge, Ge at 0.8 Å", "note": "The lattice lengths are the unstrained crystal's, and the bare levels the strained film's.", "hse06_gap_eV": 0.67, "r2scan_rvv10_gap_without_spin_orbit_coupling_eV": 0.44, "spin_orbit_coupling_included": true, "bare_ionisation_energy_eV": 4.68, "bare_electron_affinity_eV": 4.01}, "fit": "3 cells of Ge(111) on 4 of CaMg₂N₂(0001), with [11-2] along [11-20], in 43.0 Å² and 105 atoms; the film is strained by +1.7% and +1.7% in the plane and −0.8% along its normal", "values": {"valence_offset_eV": 1.13, "conduction_offset_eV": -1.51, "work_of_separation_J_per_m2": 1.38, "shortest_distance_across_A": 1.91, "interface_dipole_eV": 2.03, "alignment": "straddling (type I), with the lower conduction edge in Ge and the higher valence edge in Ge"}, "standard_errors": {}, "definitions": {"valence_offset_eV": "The film's valence edge less the substrate's.", "conduction_offset_eV": "The film's conduction edge less the substrate's.", "work_of_separation_J_per_m2": "The energy to part the interface into two relaxed slabs, with the film still strained.", "shortest_distance_across_A": "The shortest distance between an atom of the substrate and one of the film.", "interface_dipole_eV": "How far joining raises the film's levels against the substrate's, from where a common vacuum level puts them."}, "search": ["the learned potential PET-MAD, with D3's dispersion, relaxed 32 placings, and has a work of separation of 1.51 J/m² for this one", "CaMg₂N₂ ends, before relaxing and in one cell of its face, in Mg, N at 0.6 Å, Ca at 2.2 Å", "Ge ends, before relaxing and in one cell of its face, in Ge, Ge at 0.8 Å", "the far face of Ge, away from the interface, is capped with hydrogen, which the count of atoms includes"], "other_endings": [], "bonding": "shortest distance across 1.91 Å (Ge–N, the film's atom first); contacts within 1.17 times their covalent radii and 0.7 Å of both atoms' shortest: Ge–N 2.3 per nm² at 1.91 Å, Ge–Mg 9.3 per nm² at 2.62–2.94 Å", "structure": {"cell_A": [[7.046, 0.0, 0.0], [-3.523, 6.102, 0.0], [0.0, 0.0, 56.0]], "symbols": "Mg N Ca N Mg Mg N Ca N Mg Mg N Ca N Mg Mg N Ca N Mg Mg N Ca N Mg Mg N Ca N Mg Mg N Ca N Mg Mg N Ca N Mg Mg N Ca N Mg Mg N Ca N Mg Mg N Ca N Mg Mg N Ca N Mg Ge Ge Ge Ge Ge Ge Ge Ge Ge Ge Ge Ge Ge Ge H Ge Ge Ge Ge Ge Ge Ge Ge Ge Ge Ge Ge Ge Ge H Ge Ge Ge Ge Ge Ge Ge Ge Ge Ge Ge Ge Ge Ge H", "substrate_atoms": 60, "positions_from_the_learned_potential_A": [[1.76, 1.02, 7.6], [0.0, 2.04, 8.19], [0.01, 0.0, 9.79], [1.76, 1.02, 11.42], [0.0, 2.03, 11.96], [1.76, 1.02, 13.65], [-0.0, 2.03, 14.21], [0.0, 0.0, 15.83], [1.76, 1.02, 17.45], [-0.0, 2.03, 18.0], [1.77, 1.01, 19.69], [0.0, 2.03, 20.24], [0.0, 0.09, 21.86], [1.76, 1.02, 23.32], [0.0, 2.03, 24.12], [0.0, 4.07, 7.6], [-1.76, 5.09, 8.19], [-1.75, 3.06, 9.79], [0.0, 4.07, 11.42], [-1.76, 5.09, 11.96], [-0.0, 4.07, 13.65], [-1.76, 5.09, 14.21], [-1.76, 3.05, 15.83], [-0.0, 4.07, 17.45], [-1.76, 5.09, 18.0], [-0.0, 4.08, 19.69], [-1.78, 5.08, 20.23], [-1.68, 3.0, 21.86], [0.0, 4.06, 23.31], [-1.6, 5.18, 24.26], [5.28, 1.02, 7.6], [3.52, 2.04, 8.19], [3.53, 0.0, 9.79], [5.29, 1.02, 11.42], [3.52, 2.03, 11.96], [5.28, 1.02, 13.65], [3.52, 2.03, 14.21], [3.52, 0.0, 15.83], [5.28, 1.02, 17.45], [3.52, 2.03, 18.0], [5.27, 1.01, 19.69], [3.52, 2.05, 20.23], [3.52, 0.0, 21.87], [5.29, 1.02, 23.31], [3.52, 1.85, 24.26], [3.52, 4.07, 7.6], [1.76, 5.09, 8.19], [1.77, 3.06, 9.79], [3.52, 4.07, 11.42], [1.76, 5.09, 11.96], [3.52, 4.07, 13.65], [1.76, 5.09, 14.21], [1.76, 3.05, 15.83], [3.52, 4.07, 17.45], [1.76, 5.09, 18.0], [3.52, 4.07, 19.7], [1.78, 5.08, 20.23], [1.68, 3.0, 21.85], [3.53, 4.07, 24.55], [1.6, 5.18, 24.26], [2.37, 2.05, 46.86], [3.54, 0.02, 46.11], [3.54, 0.02, 43.66], [4.71, 2.05, 42.87], [4.71, 2.05, 40.42], [2.36, 2.05, 39.63], [2.36, 2.05, 37.18], [3.53, 0.01, 36.39], [3.53, 0.01, 33.93], [4.71, 2.05, 33.15], [4.72, 2.04, 30.69], [2.38, 2.06, 29.89], [2.35, 2.03, 27.43], [3.53, 0.01, 26.55], [2.37, 2.05, 48.4], [-1.16, 4.09, 46.86], [0.02, 2.05, 46.11], [0.02, 2.05, 43.66], [1.19, 4.08, 42.87], [1.18, 4.08, 40.42], [-1.16, 4.08, 39.63], [-1.16, 4.08, 37.18], [0.01, 2.05, 36.39], [0.01, 2.05, 33.93], [1.19, 4.08, 33.15], [1.17, 4.07, 30.69], [-1.19, 4.09, 29.89], [-1.17, 4.08, 27.43], [0.0, 2.04, 26.71], [-1.16, 4.09, 48.4], [5.89, 0.02, 46.86], [3.54, 4.08, 46.11], [3.54, 4.08, 43.66], [1.19, 0.02, 42.87], [1.18, 0.01, 40.42], [5.88, 0.01, 39.63], [5.88, 0.01, 37.18], [3.53, 4.08, 36.39], [3.53, 4.08, 33.93], [1.19, 0.01, 33.15], [1.18, 0.03, 30.69], [2.36, 6.08, 29.89], [5.87, 0.0, 27.43], [3.52, 4.07, 26.45], [5.89, 0.02, 48.4]], "relaxed_positions_A": [[1.76, 1.02, 7.6], [0.0, 2.04, 8.19], [0.01, 0.0, 9.79], [1.76, 1.02, 11.42], [0.0, 2.03, 11.96], [1.76, 1.02, 13.65], [0.0, 2.03, 14.21], [0.0, 0.0, 15.83], [1.76, 1.02, 17.45], [0.0, 2.03, 18.0], [1.77, 1.01, 19.71], [0.0, 2.03, 20.27], [0.0, 0.09, 21.88], [1.76, 1.02, 23.33], [0.0, 2.03, 24.12], [0.0, 4.07, 7.6], [-1.76, 5.09, 8.19], [-1.75, 3.06, 9.79], [0.0, 4.07, 11.42], [-1.76, 5.09, 11.96], [0.0, 4.07, 13.65], [-1.76, 5.09, 14.21], [-1.76, 3.05, 15.83], [0.0, 4.07, 17.45], [-1.76, 5.09, 18.0], [0.0, 4.08, 19.71], [-1.77, 5.08, 20.26], [-1.69, 3.01, 21.88], [0.0, 4.07, 23.33], [-1.59, 5.18, 24.27], [5.28, 1.02, 7.6], [3.52, 2.04, 8.19], [3.53, 0.0, 9.79], [5.29, 1.02, 11.42], [3.52, 2.03, 11.96], [5.28, 1.02, 13.65], [3.52, 2.03, 14.21], [3.52, 0.0, 15.83], [5.28, 1.02, 17.45], [3.52, 2.03, 18.0], [5.28, 1.01, 19.71], [3.52, 2.05, 20.26], [3.52, 0.0, 21.88], [5.29, 1.02, 23.33], [3.52, 1.84, 24.27], [3.52, 4.07, 7.6], [1.76, 5.09, 8.19], [1.77, 3.06, 9.79], [3.52, 4.07, 11.42], [1.76, 5.09, 11.96], [3.52, 4.07, 13.65], [1.76, 5.09, 14.21], [1.76, 3.05, 15.83], [3.52, 4.07, 17.45], [1.76, 5.09, 18.0], [3.52, 4.07, 19.7], [1.77, 5.08, 20.26], [1.69, 3.01, 21.88], [3.52, 4.07, 24.49], [1.6, 5.19, 24.27], [2.36, 2.05, 46.83], [3.54, 0.01, 46.08], [3.54, 0.01, 43.63], [4.71, 2.05, 42.84], [4.71, 2.05, 40.39], [2.36, 2.05, 39.6], [2.36, 2.05, 37.14], [3.53, 0.01, 36.36], [3.53, 0.01, 33.9], [4.71, 2.05, 33.12], [4.72, 2.04, 30.66], [2.37, 2.05, 29.87], [2.37, 2.04, 27.41], [3.52, 0.0, 26.57], [2.37, 2.05, 48.37], [-1.16, 4.08, 46.83], [0.01, 2.05, 46.08], [0.01, 2.05, 43.63], [1.19, 4.08, 42.84], [1.18, 4.08, 40.39], [-1.17, 4.08, 39.6], [-1.17, 4.08, 37.14], [0.01, 2.05, 36.36], [0.01, 2.05, 33.9], [1.18, 4.08, 33.12], [1.17, 4.07, 30.65], [-1.19, 4.09, 29.87], [-1.18, 4.08, 27.41], [0.0, 2.04, 26.74], [-1.16, 4.08, 48.37], [5.89, 0.01, 46.83], [3.54, 4.08, 46.08], [3.54, 4.08, 43.63], [1.19, 0.01, 42.84], [1.18, 0.01, 40.39], [5.88, 0.01, 39.6], [5.88, 0.01, 37.14], [3.53, 4.08, 36.36], [3.53, 4.08, 33.9], [1.18, 0.01, 33.12], [1.18, 0.02, 30.66], [2.36, 6.09, 29.87], [5.87, -0.01, 27.4], [3.53, 4.07, 26.4], [5.89, 0.01, 48.37]], "largest_force_eV_per_A": 0.015}, "notes_on_the_results": {"warnings": ["Alone, the slab of Ge has states deep in its gap, as a face that isn't fully reconstructed does. Its bare levels, the dipole and the work may therefore be far from a real surface's, and so may the line-up where the crystals hardly bond.", "The joined cell has next to no gap in r²SCAN, so the offsets depend on how the states there are filled."]}, "run_times": ["structure search with the learned potential PET-MAD and D3 (105 atoms): 128 s on 16 vCPUs (AMD EPYC).", "r²SCAN+rVV10 potentials and edges of a bulk crystal in our DFT code, 2 runs (2 to 5 atoms): 3 to 5 s each on 16 vCPUs (AMD EPYC).", "HSE06 band edges of a bulk crystal in our DFT code, 2 runs (2 to 5 atoms): 4 to 5 s each on 16 vCPUs (AMD EPYC).", "r²SCAN+rVV10 relaxation of a slab in our DFT code, 3 runs (45 to 105 atoms): 69 to 838 s each on 16 vCPUs (AMD EPYC, Intel Xeon).", "r²SCAN+rVV10 single point of a slab in our DFT code, 3 runs (45 to 105 atoms): 36 to 211 s each on 16 vCPUs (AMD EPYC, Intel Xeon)."]}